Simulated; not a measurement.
{"formula": "La3RuC3", "space_group": "Cmcm", "property": "plasma frequency and Fermi velocity", "method": {"name": "r²SCAN", "program": "The DFT code and BoltzTraP2 26.3.1", "known_error": "In our tests on 28 metals, its plasma frequencies missed the measured ones by 13% in the median and were mostly too high, most of all in the magnets Fe and FeSn, at 1.7 and 2.6 times the measured."}, "notes": ["BoltzTraP2 interpolated the bands from 896 irreducible k-points. The sums over the Fermi surface are at 300 K, without spin–orbit coupling. The plasma frequency is Drude's, unscreened. All electrons are taken to have one mean free path λ, which isn't calculated. Correlations that make electrons heavier are left out."], "structure": {"cell": {"a": 8.954, "b": 10.952, "c": 5.521}, "sites": [["La", "4c", 0, 0.1096, 0.25], ["La", "8g", 0.2065, 0.3787, 0.25], ["Ru", "4c", 0, 0.6986, 0.25], ["C", "4c", 0, 0.8768, 0.25], ["C", "8g", 0.1944, 0.6302, 0.25]], "relaxed_in": "r²SCAN", "starting_structure": "a guess, made by putting other elements into a known structure and scaling its cell"}, "values": {"plasma_frequency_eV": 1.96, "rms_fermi_velocity_1e5_m_per_s": 2.23, "resistivity_times_mean_free_path_1e-16_ohm_m2": 30.7, "lowest_plasma_frequency_eV": 1.36, "highest_plasma_frequency_eV": 2.45, "resistivity_times_mean_free_path_along_best_axis_1e-16_ohm_m2": 20.7, "resistivity_times_mean_free_path_along_worst_axis_1e-16_ohm_m2": 61.0}, "ground_state": {"method": "r²SCAN", "program": "dft", "energy_above_hull_meV_per_atom": 114, "magnetic_order": "none"}, "notes_on_the_results": {"notes": ["The plasma frequency is 2.45 eV along a, 1.93 along c and 1.36 along b, with a root mean square of 1.96. On their own k-mesh, these sums have 0.57 states per eV and atom at the Fermi level.", "The resistivity times λ is 20.7 × 10⁻¹⁶ Ω m² along a, 30.4 along c and 61.0 along b, with a harmonic mean of 30.7."]}, "run_times": {"this_property": ["r²SCAN single point with band energies, 7 runs (14 atoms, 180 k-points): from 12 s (bands at 137 k-points) to 38 s (bands at 896 k-points) on 16 vCPUs, summing to 2.7 min.", "BoltzTraP2, band interpolation and Boltzmann transport, 4 runs (14 atoms, 6 bands): from 3 s (58 irreducible k-points) to 6 s (896 irreducible k-points) on 4 vCPUs (AMD EPYC), summing to 15 s.", "Together these used 44 vCPU-minutes."]}}